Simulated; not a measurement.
{"series": "Adsorption of the β-diketones on bare Cu₂O(111)", "what_changes": "the end groups", "about": "These values are gathered from the members' own records, and the series may have further members that aren't given here. A pair of members is compared in the methods that have both. The methods disagree on it if two put it in opposite orders, each by more than any stated margin, and it's otherwise too close to tell if one is within that margin. Signs are counted likewise. A percentage is null where the mean size is within the margin. Agreement between methods doesn't show that they're right.", "quantities": [{"quantity": "adsorption energy, in eV", "methods_and_checks": ["Plane-wave PAW DFT, with one adsorbate in a periodic slab's cell. A learned potential proposed the poses, r²SCAN+rVV10 relaxed the best, and the other functionals took its lowest structure, which they relaxed again on metals and left as it was elsewhere, so another form may be lower in them. Each value is for the lowest structure found in which the adsorbate stays whole, counted from the clean slab and the free adsorbate, and is negative for binding. A member that reacted in every start, or in effect in its lowest structure, is missing. Reactions weren't searched for and no barrier was calculated, so a member with no remark on a lower product may be only metastable too. Members can also differ in their cell, as each one's coverage shows, and unlike surfaces in their slab's thickness and in how fully they're ended."], "members": [{"member": "Hacac", "note": "0.8 per nm²; O bonded to the surface's Cu at 1.85 Å, hydrogen-bonded; counted from another form of the clean slab, 0.12 eV below its first in r²SCAN+rVV10", "r²SCAN+rVV10": -1.45, "rev-vdW-DF2": -1.25, "RPBE-D3": -1.33, "HSE06-D3": -1.57, "ωB97M-V": -1.69}, {"member": "Hhfac", "note": "0.8 per nm²; C bonded to the surface's Cu at 1.99 Å; counted from another form of the clean slab, 0.11 eV below its first in r²SCAN+rVV10; the search also met a lower product of a reaction, at -1.76 eV in r²SCAN+rVV10; its class is unchecked against measurements", "r²SCAN+rVV10": -1.24, "rev-vdW-DF2": -0.79, "RPBE-D3": -0.75, "HSE06-D3": -1.31, "ωB97M-V": -1.46}, {"member": "Hthd", "note": "0.8 per nm²; O bonded to the surface's Cu at 1.92 Å; counted from another form of the clean slab, 0.12 eV below its first in r²SCAN+rVV10; the search also met a lower product of a reaction, at -1.79 eV in r²SCAN+rVV10", "r²SCAN+rVV10": -1.6, "rev-vdW-DF2": -1.2, "RPBE-D3": -1.53, "HSE06-D3": -1.64, "ωB97M-V": -1.63}], "agreement": {"margin": 0.05, "all methods": {"on_each_member's_sign": {"agree": 3, "disagree": 0}, "on_each_pair's_order": {"agree": 2, "disagree": 1}}, "rev-vdW-DF2 against r²SCAN+rVV10": {"on_each_member's_sign": {"agree": 3, "disagree": 0}, "on_each_pair's_order": {"agree": 2, "disagree": 0, "too_close_to_tell": 1}, "mean_difference": 0.35, "mean_absolute_difference_as_percent_of_the_mean_size": 24.5, "mean_absolute_difference_in_changes_between_members_as_percent_of_their_mean_size": 69.4}, "RPBE-D3 against r²SCAN+rVV10": {"on_each_member's_sign": {"agree": 3, "disagree": 0}, "on_each_pair's_order": {"agree": 3, "disagree": 0}, "mean_difference": 0.227, "mean_absolute_difference_as_percent_of_the_mean_size": 15.9, "mean_absolute_difference_in_changes_between_members_as_percent_of_their_mean_size": 116.7}, "HSE06-D3 against r²SCAN+rVV10": {"on_each_member's_sign": {"agree": 3, "disagree": 0}, "on_each_pair's_order": {"agree": 3, "disagree": 0}, "mean_difference": -0.0767, "mean_absolute_difference_as_percent_of_the_mean_size": 5.4, "mean_absolute_difference_in_changes_between_members_as_percent_of_their_mean_size": 22.2}, "ωB97M-V against r²SCAN+rVV10": {"on_each_member's_sign": {"agree": 3, "disagree": 0}, "on_each_pair's_order": {"agree": 2, "disagree": 1}, "mean_difference": -0.163, "mean_absolute_difference_as_percent_of_the_mean_size": 11.4, "mean_absolute_difference_in_changes_between_members_as_percent_of_their_mean_size": 58.3}}}]}